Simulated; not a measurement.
{"formula": "Y2NiAg3", "space_group": "Pmm2", "property": "plasma frequency and Fermi velocity", "method": {"name": "r²SCAN", "program": "The DFT code and BoltzTraP2 26.3.1", "known_error": "In our tests on 28 metals, its plasma frequencies missed the measured ones by 13% in the median and were mostly too high, most of all in the magnets Fe and FeSn, at 1.7 and 2.6 times the measured."}, "notes": ["BoltzTraP2 interpolated the bands from 273 irreducible k-points. The sums over the Fermi surface are at 300 K, without spin–orbit coupling. The plasma frequency is Drude's, unscreened. All electrons are taken to have one mean free path λ, which isn't calculated. Correlations that make electrons heavier are left out."], "values": {"plasma_frequency_eV": 4.55, "rms_fermi_velocity_1e5_m_per_s": 4.89, "resistivity_times_mean_free_path_1e-16_ohm_m2": 12.6, "lowest_plasma_frequency_eV": 3.4, "highest_plasma_frequency_eV": 5.28, "resistivity_times_mean_free_path_along_best_axis_1e-16_ohm_m2": 9.68, "resistivity_times_mean_free_path_along_worst_axis_1e-16_ohm_m2": 19.1}, "structure": {"cell": {"a": 3.48, "b": 4.58, "c": 7.87}, "sites": [["Y", "1a", 0, 0, 0], ["Y", "1b", 0, 0.5, 0.4456], ["Ni", "1c", 0.5, 0, 0.2925], ["Ag", "1c", 0.5, 0, 0.619], ["Ag", "1d", 0.5, 0.5, 0.1393], ["Ag", "1d", 0.5, 0.5, 0.7979]], "relaxed_in": "r²SCAN", "starting_structure": "a guess, made by putting other elements into a known structure and scaling its cell"}, "ground_state": {"method": "r²SCAN", "program": "dft", "energy_above_hull_meV_per_atom": 112, "magnetic_order": "none"}, "notes_on_the_results": {"notes": ["The plasma frequency is 5.28 eV along b, 4.75 along c and 3.40 along a, with a root mean square of 4.55. On their own k-mesh, these sums have 0.69 states per eV and atom at the Fermi level.", "The resistivity times λ is 9.68 × 10⁻¹⁶ Ω m² along b, 12.2 along c and 19.1 along a, with a harmonic mean of 12.6."]}, "run_times": {"this_property": ["r²SCAN single point with band energies (6 atoms, 360 k-points, bands at 120 k-points): 22 s on 4 vCPUs (AMD EPYC).", "r²SCAN single point with band energies, 2 runs (6 atoms, 360 k-points): 12 s (bands at 273 k-points) and 15 s (bands at 320 k-points) on 16 vCPUs (AMD EPYC).", "BoltzTraP2, band interpolation and Boltzmann transport, 2 runs (6 atoms, 6 bands): 4 s (120 irreducible k-points) and 5 s (273 irreducible k-points) on 4 vCPUs (AMD EPYC).", "Together these used 9.3 vCPU-minutes."]}}